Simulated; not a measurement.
{"formula": "PdP2O7", "space_group": "P2_1/c", "property": "lattice thermal conductivity", "of": {"temperature_K": 300}, "method": {"name": "the phonons' Boltzmann equation with three-phonon, four-phonon and isotope scattering, and wave-like tunnelling between branches, on forces from r²SCAN", "program": "The DFT code, phono3py 4.13 and FourPhonon 1.3, with our own scripts for the force constants", "known_error": "In our test of r²SCAN near 300 K on 44 crystals that are bonded in three dimensions, it lay typically 13% above single crystals' measured values and 50% above polycrystals', and one in ten was off by a factor of 2."}, "notes": ["The crystal is taken as perfectly ordered, and any mixing of its elements on one kind of site, as in a solid solution, would usually lower the conductivity, and greatly if their masses differ widely.", "The conductivity is a mean over directions, for the perfect lattice as it is at 0 K, whether or not that survives to this temperature.", "The force constants were fitted to the forces in 70 randomly displaced supercells, with Born charges found by perturbation theory with r²SCAN.", "The strongest bonds set the cubic forces' share, which says little of a loosely held atom.", "The carriers' medians are weighted by the heat that each mode carries, and that of the free path needn't be the product of the other two. These medians follow whichever modes still carry the heat, so more scattering can raise them.", "Branches are counted from the lowest at each wavevector.", "The phonons' mesh has 125 wavevectors, and a listed mode's share of the heat is that of all its equivalent wavevectors together. The modes nearest Γ also stand for the longer waves that the mesh misses, so their shares, and those of the lowest frequencies, depend on the mesh. The four-phonon rates are sampled at random, so the lifetime and share of a mode that is scattered mostly that way can be far off.", "Tunnelling between branches is in the conductivity, and is left out of the shares of the heat and of the medians.", "An element's sites are numbered in the order in which the structure lists them.", "Wavevectors q are in the reciprocal axes of the conventional cell.", "The remaining notes are on the crystal's structure and ground state.", "In our tests on compounds of Rh, Ir, Pd, Pt or Au with oxygen or a halogen, the gap in r²SCAN was typically 30 to 50% narrower than HSE06's, which may itself be too wide."], "structure": {"cell": {"a": 7.101, "b": 7.869, "c": 9.391, "beta": 113.19}, "sites": [["Pd", "2a", 0, 0, 0], ["Pd", "2d", 0.5, 0, 0.5], ["P", "4e", 0.0676, 0.1782, 0.3199], ["P", "4e", 0.3453, 0.747, 0.2078], ["O", "4e", 0.0576, 0.1866, 0.1544], ["O", "4e", 0.1226, 0.1412, 0.8829], ["O", "4e", 0.1513, 0.6301, 0.1821], ["O", "4e", 0.199, 0.0352, 0.4207], ["O", "4e", 0.277, 0.5996, 0.6011], ["O", "4e", 0.4472, 0.7142, 0.8809], ["O", "4e", 0.5007, 0.6372, 0.1761]], "relaxed_in": "r²SCAN", "starting_structure": "a guess, made by putting other elements into another crystal's structure, and relaxing or resizing it with learned potentials"}, "values": {"conductivity_W_per_m_K": 6.8, "conductivity_by_axis_W_per_m_K": {"a": 6.0, "b": 5.7, "c": 8.7}, "isotopically_pure_conductivity_W_per_m_K": 6.8, "conductivity_in_100_nm_grains_W_per_m_K": 3.9, "conductivity_by_axis_within_one_100_nm_grain_W_per_m_K": {"a": 3.5, "b": 3.5, "c": 4.8}, "frequency_below_which_heat_is_carried_in_100_nm_grains_cm-1": {"50%": 75, "90%": 216}, "percent_of_heat_by_the_lowest_three_branches_in_100_nm_grains": 63, "lattice_thermal_diffusivity_mm2_per_s": 3.2, "isochoric_heat_capacity_MJ_per_m3_K": 2.15, "heat_carriers": {"median_free_path_nm": 91, "median_speed_km_per_s": 3.5, "median_lifetime_ps": 21, "percent_of_heat_capacity_that_carries_half_the_heat": 0.49}, "frequency_below_which_heat_is_carried_cm-1": {"50%": 57, "90%": 154}, "percent_of_heat_by_frequency_cm-1": {"0 to 50": 37, "50 to 75": 32, "75 to 100": 13, "100 to 125": 5, "125 to 150": 3, "150 to 175": 3, "175 to 200": 2, "200 to 225": 1, "225 to 250": 1, "over 250": 4}, "percent_of_heat_by_branch": {"1": 32, "2": 22, "3": 24, "4": 2, "5": 1, "6": 2, "7 to 120": 17}, "modes_that_carry_the_most_heat": [{"branch": 3, "at": "q = (0, 0, 1/5)", "equivalent_wavevectors": 2, "frequency_cm-1": 51, "speed_km_per_s": 6.4, "lifetime_ps": 41, "percent_of_heat": 5.6}, {"branch": 3, "at": "q = (0, 1/5, 0)", "equivalent_wavevectors": 2, "frequency_cm-1": 47, "speed_km_per_s": 5.3, "lifetime_ps": 36, "percent_of_heat": 3.9}, {"branch": 3, "at": "q = (1/5, 0, −1/5)", "equivalent_wavevectors": 2, "frequency_cm-1": 58, "speed_km_per_s": 5.8, "lifetime_ps": 27, "percent_of_heat": 3.8}, {"branch": 1, "at": "q = (0, 0, 1/5)", "equivalent_wavevectors": 2, "frequency_cm-1": 27, "speed_km_per_s": 3.6, "lifetime_ps": 88, "percent_of_heat": 3.8}, {"branch": 1, "at": "q = (1/5, 0, 0)", "equivalent_wavevectors": 2, "frequency_cm-1": 30, "speed_km_per_s": 3.0, "lifetime_ps": 95, "percent_of_heat": 3.7}, {"branch": 2, "at": "q = (0, 0, 1/5)", "equivalent_wavevectors": 2, "frequency_cm-1": 38, "speed_km_per_s": 4.8, "lifetime_ps": 44, "percent_of_heat": 3.4}, {"branch": 1, "at": "q = (1/5, 1/5, 0)", "equivalent_wavevectors": 4, "frequency_cm-1": 43, "speed_km_per_s": 3.6, "lifetime_ps": 33, "percent_of_heat": 3.0}, {"branch": 1, "at": "q = (0, 1/5, 1/5)", "equivalent_wavevectors": 4, "frequency_cm-1": 32, "speed_km_per_s": 3.0, "lifetime_ps": 52, "percent_of_heat": 3.0}], "heat_capacity_weighted_anharmonic_linewidth_percent_of_frequency": 1.3, "cubic_forces_at_classical_thermal_displacements_percent_of_harmonic": 13, "four_phonon_percent_of_heat_carrying_phonons_scattering": 19, "tunnelling_percent_of_conductivity": 7}, "ground_state": {"method": "r²SCAN", "program": "dft", "energy_above_hull_meV_per_atom": 0, "magnetic_order": "none"}, "notes_on_the_results": {"notes": ["The conductivity would be 29% higher without four-phonon scattering, and unchanged in the relaxation-time approximation.", "Our own correction for the longest sound waves, which phono3py's mesh samples poorly, gives 20% of the conductivity.", "The grains' walls are taken to scatter every phonon. The conductivity in grains includes 0.46 W/(m K) of tunnelling, which was calculated again with the walls' scattering added to the modes' widths. The values by axis within one grain include tunnelling.", "Tunnelling isn't calculated again for the mean values without four-phonon scattering and with one isotope of each element, but is held at 0.46 W/(m K).", "By the fitted force constants, the lowest optical mode at Γ is 98 cm⁻¹, with 91% of its kinetic energy on O (26% on O6 and 18% on O4); and the lowest mode of the waves that double the cell, at q = (0, 0, 1/2), is 66 cm⁻¹, moving the atoms mostly along a, with 43% of its kinetic energy on O, 34% on Pd (18% on Pd2 and 17% on Pd1) and 23% on P (12% on P2 and 11% on P1). A mode can be low because its atoms are heavy, so these shares needn't show which atom is held most loosely.", "A separate calculation of its harmonic spectrum, by frozen waves, found no imaginary mode at its own wavevectors."]}, "run_times": {"this_property": ["Drawing of randomly displaced supercells: 8 s on 4 vCPUs (AMD EPYC).", "r²SCAN single point, 74 runs: from 15 s (120 atoms, 6 k-points) to 2.0 min (200 atoms, 6 k-points) on 16 vCPUs, summing to 39 min.", "r²SCAN DFPT permittivity and Born charges with their ground state (40 atoms, 48 k-points, further k-points of its own for the field's response): 3.4 min on 16 vCPUs (AMD EPYC).", "phono3py and FourPhonon, phonon Boltzmann transport with three-phonon scattering and randomly sampled four-phonon processes, after a fit of force constants to given forces (40 atoms, 125 three-phonon q-points): 15 min on 16 vCPUs (Intel Xeon).", "Together these used 15 vCPU-hours."]}}